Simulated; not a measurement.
{"title": "Diffusion of Li through TiN, as an interstitial", "series": ["Guests in TiN, between the sites", "Li in conducting nitrides, between the sites"], "method": "Plane-wave PAW DFT in our DFT code, in a neutral periodic cell of the ideal crystal, of fixed size, at 0 K, with no zero-point energy or spin–orbit coupling. The learned potential PET-OMat-S 1.0 proposed starting structures, and gives none of the values. r²SCAN relaxed them with quicker settings: a 2×2×2 k-mesh, a smearing of 0.2 eV, coarser grids, larger cores for a host's late metals, and plane waves that fade out around 390 eV. r²SCAN's energies are single points at those structures, on a 6×6×6 mesh (interpolated from a coarser one) with that cutoff at 510 eV and a search for lower electronic and magnetic states, and are extrapolated from a smearing of 0.1 eV to none. PBEsol, RPBE and optB86b-vdW gave single points on the coarse mesh, with spin only where r²SCAN has moments and with those structures stretched to each one's own lattice, and take r²SCAN's correction for the mesh.", "search": "The potential found 3 forms and tried 14 paths between them. r²SCAN then made 7 relaxations, screened the saddles that could matter by single points, and made 1 climbing-image elastic band, from bent starts. No saddle's vibrations were calculated. The search lets the guest push out a host atom that stays near, but adds no other defect to the ideal crystal. This is diffusion through the perfect lattice, while in a real film grain boundaries are often much faster.", "definitions": "The migration barrier is the highest saddle of the lowest path found on which the guest can travel without end, over the defect's lowest form. The highest saddle over the guest's own element is the solution energy plus the barrier. The guest comes from body-centred cubic Li. A relaxation volume is by how much the defect would swell a free crystal, and directions are on the conventional cell's three axes.", "known_errors": "Interstitials' barriers in compounds haven't been checked against measurements. In tests, a final mesh 1.6 times as dense moved 9 barriers by 0.01 eV on average (0.4% of their size, and 0.03 eV at most), and 21 vacancies' formation energies by 0.03 eV on average (1.4% of their size, and 0.13 eV at most). Cells of twice the size moved 14 barriers by 0.09 eV on average (3.0% of their size, and 0.39 eV at most), and 12 vacancies' formation energies by 0.07 eV on average (2.3% of their size, and 0.29 eV at most). VASP in our DFT code's place moved 7 barriers by 0.01 eV on average (0.3% of their size, and 0.02 eV at most), and 4 vacancies' formation energies by 0.01 eV on average (0.3% of their size, and 0.02 eV at most). The search can miss a lower path or form. Of 53 routes that a test searched again, twice as hard and with other potentials, 4 ended with a saddle or a resting form over 0.1 eV lower, and 2 with one that much higher, by up to 23% of the barrier. ", "host": {"name": "TiN", "structure": "rock salt", "space_group": "Fm-3m (225)", "r²SCAN lattice constants, Å": [4.232, 4.232, 4.232], "r²SCAN bulk modulus, GPa": 296, "supercell": "128 sites, at least 11.97 Å from their images", "formation energy, eV per atom": {"r²SCAN": -1.95, "PBEsol": -1.93, "RPBE": -1.52, "optB86b-vdW": -1.94}, "r²SCAN mean Bader charges, e": {"Ti": 1.83, "N": -1.83}, "r²SCAN chemical potentials, in eV from the pure elements'": {"Ti-rich (where N vacancies cost nothing)": {"Ti": -0.89, "N": -3.01}, "N-rich (where Ti vacancies cost nothing)": {"Ti": -3.11, "N": -0.8}}}, "values": {"migration barrier, eV": {"r²SCAN": 1.63, "PBEsol": 1.66, "RPBE": 1.5, "optB86b-vdW": 1.63}, "solution energy, eV": {"r²SCAN": 4.13, "PBEsol": 4.1, "RPBE": 4.02, "optB86b-vdW": 4.01}, "highest saddle over the guest's own element, eV": {"r²SCAN": 5.77, "PBEsol": 5.76, "RPBE": 5.52, "optB86b-vdW": 5.64}, "directions": "That barrier is for travel in all three dimensions.", "agreement": "r²SCAN, PBEsol, RPBE and optB86b-vdW put the migration barrier from 1.50 to 1.66 eV, a spread of 10% of r²SCAN's value."}, "rates": {"about": "Each is log₁₀ of a rate in s⁻¹, as ν exp(−E/kT) with that functional's energy. ν is 16 THz, the frequency in a sine-shaped well of the limiting hop's r²SCAN height, length and mass. That leaves out the entropy and the number of equivalent hops, which can add two or more decades, and an error of 0.1 eV is 0.75 decades at 400 °C.", "one interstitial's passages over the highest saddle": {"100 °C": {"r²SCAN": -8.8, "PBEsol": -9.3, "RPBE": -7.0, "optB86b-vdW": -8.8}, "400 °C": {"r²SCAN": 1.0, "PBEsol": 0.7, "RPBE": 2.0, "optB86b-vdW": 1.0}, "800 °C": {"r²SCAN": 5.5, "PBEsol": 5.4, "RPBE": 6.2, "optB86b-vdW": 5.6}}}, "the lowest form, in r²SCAN": {"form": "The guest lies off the sites, 1.83 Å from the nearest.", "guest's nearest atoms' distances, Å": {"N": [1.82, 1.82, 1.82, 1.82], "Ti": [2.09, 2.09, 2.09, 2.09]}, "guest's Bader charge, e": 0.79, "guest's Bader volume, Å³": 1.9, "guest's moment, μB": 0.0, "relaxation volume, Å³": 8.1, "atoms around the guest (x y z from it, Å)": "N -1.05 -1.05 -1.05; N 1.05 1.05 -1.05; N 1.05 -1.05 1.05; N -1.05 1.05 1.05; Ti -1.21 1.21 -1.20; Ti 1.21 -1.21 -1.20; Ti -1.20 -1.21 1.21; Ti 1.21 1.21 1.21"}, "the highest saddle, in r²SCAN": {"on a hop in which": "the guest moves 2.12 Å", "guest's nearest atoms' distances, Å": {"N": [1.67, 1.67], "Ti": [1.94, 1.94]}, "guest's Bader charge, e": 0.79, "guest's Bader volume, Å³": 2.1, "guest's moment, μB": 0.0, "relaxation volume, Å³": 10.5, "atoms around the guest (x y z from it, Å)": "N -1.18 0.00 1.18; N 1.18 0.00 -1.18; Ti -1.37 0.00 -1.37; Ti 1.37 0.00 1.37; N -1.06 -2.05 -1.07; N 1.07 2.05 1.06; N -1.06 2.06 -1.07; N 1.07 -2.06 1.07; Ti -1.09 -2.11 1.09; Ti -1.09 2.11 1.09; Ti 1.09 2.11 -1.09; Ti 1.09 -2.11 -1.09; Ti -3.23 0.00 1.10; Ti -1.10 0.00 3.23; Ti 1.10 0.00 -3.23; Ti 3.24 0.00 -1.10; N -3.28 0.00 -1.05; N 1.06 0.00 3.29; N -1.05 0.00 -3.29; N 3.29 0.00 1.05"}, "path": {"about": "Energies here are r²SCAN's with the quicker settings, over form A, which is the lowest with the final ones. These hops can be repeated without end, and each round advances the guest by 2.12 Å along [0 1 0] on average.", "forms": {"A": {"energy, eV": 0.0, "form": "The guest lies off the sites, 1.83 Å from the nearest."}}, "hops": [{"from": "A", "to": "A", "in which": "the guest moves 2.12 Å", "top, eV": 1.65}]}, "run_times": ["r²SCAN relaxation of the perfect supercell, in our DFT code (128 atoms): 56 s on 16 vCPUs (AMD EPYC).", "r²SCAN single points at the full cutoff, on the fine mesh with a search for lower electronic states, and on the coarse mesh, in our DFT code, 3 runs (128 to 129 atoms): 344 to 919 s each on 32 vCPUs (AMD EPYC, AMD EPYC 9755).", "single points in PBEsol, RPBE, optB86b-vdW, in our DFT code, 2 runs (128 to 129 atoms): 128 to 387 s each on 8 vCPUs (AMD EPYC).", "relaxations of a reference crystal or molecule in each functional, in our DFT code, 8 runs (2 atoms): 4 to 13 s each on 8 vCPUs (AMD EPYC).", "a search for forms and paths with the learned potential PET-OMat-S 1.0, which only proposes structures (129 atoms): 349 s on 8 vCPUs (AMD EPYC).", "a stretch of the search for the lowest path, which is many r²SCAN relaxations and elastic bands, in our DFT code (129 atoms): 995 s on 16 vCPUs (Intel Xeon)."]}